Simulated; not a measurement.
{"material": "I-42d ZnSnAs₂(100) on P-42₁m BaTe₃(001)", "family": "junctions of semiconductors and insulators", "design": {"substrate": "BaTe3", "film": "ZnSnAs2", "fit": 1}, "method": "One abrupt interface between two stoichiometric slabs in vacuum, at 0 K, with the film strained to the substrate. Indices are on the axes of each space group's standard setting. Each crystal was relaxed beforehand in r²SCAN+rVV10 in VASP. The learned potential PET-MAD ranked its faces and endings, and with D3 chose the arrangement, and but for magnetic metals and some other magnets set the film's thinning and inner displacements and each slab's far face, which DFT holds as they are. r²SCAN+rVV10 in our DFT code (PAW, 480 eV, dipole correction) relaxed up to 6 Å on each side of the interface, and the same atoms of each slab alone, for up to three pairs of endings. The values are those of the pair with the highest work of separation less the cost of its two cuts, which is the potential's less what the bare slabs gain in DFT. Band edges are those of the unstrained bulk crystals in HSE06, plus any spin–orbit shift from r²SCAN in VASP, lined up by the atoms' potentials in each slab's middle, and followed to the interface along any field there.", "check_against_measurements": {"summary": "The valence offsets were compared with published measurements on 103 pairs, whatever face was measured, and the conduction offsets on 40, many of them derived from measured gaps. They were 0.91 and 0.93 eV off (root mean square). Half of the valence offsets were within 0.38 eV, but 19 missed by over 1 eV, and the worst by 3.9 eV. Sorted afterwards, those with a face that is said to be made neutral by a partly filled plane, or with a warning of a field, did no better than predicting no change, and those with a gap of over 6 eV were about 1.2 eV off. The work and the dipole are unchecked. About a fifth of the library was added after this comparison: most of its magnets, ordered alloys and semimetals, every crystal of over 24 atoms, and those with Pr, Nd or a noble gas.", "properties": {"valence offset": {"bar": "missed, with a mean error in a change of 0.92 eV, against a bar of 0.35 and 1.76 for predicting no change", "least_change_taken_as_resolved": "0.95 eV"}, "conduction offset": {"bar": "missed, with a mean error in a change of 0.70 eV, against a bar of 0.35 and 1.42 for predicting no change", "least_change_taken_as_resolved": "0.95 eV"}}}, "warnings": ["Nothing tests how far the two crystals would react in time, or whether this interface could be grown. Other faces, endings or oxygen contents can give very different values."], "caution": "Some of these results are doubtful; see the notes after them.", "substrate": {"formula": "BaTe3", "space_group": "P-42_1m", "lattice_lengths_A": [7.971, 7.971, 4.426], "face": "(001)", "cells_in_the_ending": 1, "outer_planes_before_relaxing": "Te₂, Te at 1.7 Å, Ba₂ at 2.2 Å, Te at 2.7 Å (the cut goes through a plane of Te₄, and leaves it partly filled, with Te₂)", "on_the_relaxed_bare_face": "each element's outermost atom lies at a depth of 0.0 Å for Te and 2.0 Å for Ba", "hse06_gap_eV": 1.38, "r2scan_rvv10_gap_without_spin_orbit_coupling_eV": 1.07, "spin_orbit_coupling_included": true, "bare_ionisation_energy_eV": 6.11, "bare_electron_affinity_eV": 4.73}, "film": {"formula": "ZnSnAs2", "space_group": "I-42d", "lattice_lengths_A": [5.851, 5.851, 11.709], "face": "(100)", "cells_in_the_ending": 1, "outer_planes_before_relaxing": "As₂, Zn₂Sn₂ at 1.6 Å, As₄ at 3.1 Å (the cut goes through a plane of As₄, and leaves it partly filled, with As₂)", "on_the_relaxed_bare_face": "each element's outermost atom lies at a depth of 0.0 Å for As, 1.6 Å for Sn and 1.8 Å for Zn", "note": "The lattice lengths are the unstrained crystal's, and the bare levels the strained film's.", "hse06_gap_eV": 0.64, "r2scan_rvv10_gap_without_spin_orbit_coupling_eV": 0.35, "spin_orbit_coupling_included": true, "bare_ionisation_energy_eV": 4.96, "bare_electron_affinity_eV": 4.32}, "fit": "2 cells of ZnSnAs₂(100) on 2 of BaTe₃(001), with [001] along [110], in 127.1 Å² and 208 atoms; the film is strained by −3.7% and −3.7% in the plane and +3.8% along its normal", "values": {"valence_offset_eV": 0.56, "conduction_offset_eV": -0.18, "work_of_separation_J_per_m2": 0.85, "shortest_distance_across_A": 2.61, "interface_dipole_eV": -0.59, "alignment": "straddling (type I), with the lower conduction edge in ZnSnAs₂ and the higher valence edge in ZnSnAs₂"}, "standard_errors": {}, "definitions": {"valence_offset_eV": "The film's valence edge less the substrate's.", "conduction_offset_eV": "The film's conduction edge less the substrate's.", "work_of_separation_J_per_m2": "The energy to part the interface into two relaxed slabs, with the film still strained.", "shortest_distance_across_A": "The shortest distance between an atom of the substrate and one of the film.", "interface_dipole_eV": "How far joining raises the film's levels against the substrate's, from where a common vacuum level puts them."}, "search": ["the learned potential PET-MAD, with D3's dispersion, relaxed 32 placings of 2 pairs of endings, and has a work of separation of 0.85 J/m² for this one", "BaTe₃ ends, before relaxing and in one cell of its face, in Te₂, Te at 1.7 Å, Ba₂ at 2.2 Å, Te at 2.7 Å (the cut goes through a plane of Te₄, and leaves it partly filled, with Te₂)", "ZnSnAs₂ ends, before relaxing and in one cell of its face, in As₂, Zn₂Sn₂ at 1.6 Å, As₄ at 3.1 Å (the cut goes through a plane of As₄, and leaves it partly filled, with As₂)"], "other_endings": ["in the same DFT with ZnSnAs₂ ending in ZnSn, As₄ at 1.5 Å, Zn₂Sn₂ at 2.9 Å (the cut goes through a plane of Zn₂Sn₂, and leaves it partly filled, with ZnSn), which ranks 0.27 J/m² behind: valence offset +0.44 eV, conduction offset −0.30 eV, dipole −1.30 eV and work of separation 0.66 J/m², with a bare ionisation energy of 4.37 eV for ZnSnAs₂ and Zn–Te nearest across (its joined cell's furthest atom, of Te, moved 3.23 Å; less sure, for a rearranged joined cell, a rearranged bare slab and the start of a reaction or of mixing)"], "bonding": "shortest distance across 2.61 Å (As–Te, the film's atom first); contacts within 1.17 times their covalent radii and 0.7 Å of both atoms' shortest: As–Te 1.6 per nm² at 2.61–2.75 Å, Zn–Te 4.7 per nm² at 2.66–2.72 Å, Sn–Te 1.6 per nm² at 2.76–2.88 Å, As–Ba 1.6 per nm² at 3.34–3.58 Å", "structure": {"cell_A": [[7.971, 7.971, 0.0], [-7.971, 7.971, 0.0], [0.0, 0.0, 60.48]], "symbols": "Te Te Te Ba Ba Te Te Te Te Te Te Ba Ba Te Te Te Te Te Te Ba Ba Te Te Te Te Te Te Ba Ba Te Te Te Te Te Te Ba Ba Te Te Te Te Te Te Ba Ba Te Te Te Te Te Te Ba Ba Te Te Te Te Te Te Ba Ba Te Te Te Te Te Te Ba Ba Te Te Te Te Te Te Ba Ba Te Te Te As As Zn Zn Sn Sn As As As As Zn Zn Sn Sn As As As As Zn Zn Sn Sn As As As As Zn Zn Sn Sn As As As As Zn Zn Sn Sn As As As As Zn Zn Sn Sn As As As As Zn Zn Sn Sn As As As As Zn Zn Sn Sn As As As As Zn Zn Sn Sn As As As As Zn Zn Sn Sn As As As As Zn Zn Sn Sn As As As As Zn Zn Sn Sn As As As As Zn Zn Sn Sn As As As As Zn Zn Sn Sn As As As As Zn Zn Sn Sn As As As As Zn Zn Sn Sn As As", "substrate_atoms": 80, "positions_from_the_learned_potential_A": [[1.58, 5.58, 6.78], [-1.6, 10.37, 6.78], [-0.01, 3.99, 8.43], [-0.0, 0.02, 8.87], [3.98, 4.0, 8.87], [-3.98, 7.98, 9.64], [-5.66, 9.65, 11.13], [5.65, 6.31, 11.13], [1.64, 5.63, 11.17], [-1.65, 10.32, 11.17], [-0.0, 3.99, 12.8], [0.0, 0.0, 13.33], [3.99, 3.99, 13.33], [-3.99, 7.97, 13.87], [-5.59, 9.57, 15.53], [5.59, 6.37, 15.53], [1.6, 5.59, 15.56], [-1.6, 10.36, 15.56], [-0.0, 3.99, 17.22], [0.0, 0.0, 17.76], [3.99, 3.99, 17.76], [-3.99, 7.97, 18.3], [-5.59, 9.57, 19.96], [5.59, 6.37, 19.96], [1.6, 5.59, 19.99], [-1.6, 10.36, 19.99], [-0.0, 3.99, 21.65], [0.0, 0.0, 22.19], [3.99, 3.99, 22.19], [-3.99, 7.97, 22.72], [-5.55, 9.6, 24.44], [5.62, 6.43, 24.51], [1.69, 5.69, 24.4], [-1.62, 10.3, 24.65], [0.1, 3.96, 25.93], [-7.82, 7.89, 26.58], [3.94, 4.07, 26.52], [1.76, 13.57, 28.97], [-6.18, 9.57, 29.2], [5.71, 7.87, 29.16], [1.58, 13.55, 6.78], [-1.6, 2.4, 6.78], [-0.01, 11.96, 8.43], [-0.0, 7.99, 8.87], [-4.0, 4.0, 8.87], [3.99, 7.98, 9.64], [2.31, 9.65, 11.13], [-2.32, 6.31, 11.13], [1.64, 13.6, 11.17], [-1.65, 2.35, 11.17], [-0.0, 11.96, 12.8], [-0.0, 7.97, 13.33], [3.99, 11.96, 13.33], [3.99, 7.97, 13.87], [2.38, 9.57, 15.53], [-2.38, 6.37, 15.53], [1.6, 13.56, 15.56], [-1.6, 2.38, 15.56], [-0.0, 11.96, 17.22], [-0.0, 7.97, 17.76], [3.99, 11.96, 17.76], [3.99, 7.97, 18.3], [2.38, 9.57, 19.96], [-2.38, 6.37, 19.96], [1.6, 13.56, 19.99], [-1.6, 2.38, 19.99], [-0.0, 11.96, 21.65], [-0.0, 7.97, 22.19], [3.99, 11.96, 22.19], [3.99, 7.97, 22.72], [2.29, 9.59, 24.37], [-2.38, 6.32, 24.35], [1.69, 13.66, 24.34], [-1.59, 2.34, 24.4], [-0.02, 12.16, 26.01], [-0.32, 7.53, 26.82], [-4.01, 4.03, 26.48], [3.9, 8.45, 26.72], [1.82, 9.86, 28.14], [-2.17, 5.24, 29.12], [6.51, 8.42, 53.67], [-2.94, 4.51, 53.7], [1.87, 7.56, 51.66], [-2.34, 6.07, 51.96], [-2.24, 2.51, 52.08], [2.0, 10.24, 52.11], [-0.24, 6.72, 50.81], [3.88, 6.85, 50.6], [-0.15, 2.66, 50.53], [3.83, 10.63, 50.31], [-4.18, 4.72, 49.05], [3.82, 8.67, 48.99], [-0.22, 8.73, 49.09], [-0.18, 4.76, 49.05], [5.79, 8.69, 47.65], [-2.28, 4.82, 47.53], [1.91, 8.57, 47.53], [1.8, 4.7, 47.4], [1.8, 6.69, 46.01], [-2.18, 6.7, 46.01], [-2.18, 2.72, 46.01], [1.8, 10.67, 46.01], [-0.19, 6.69, 44.62], [3.69, 6.81, 44.49], [-0.09, 2.6, 44.49], [3.8, 10.68, 44.36], [-4.18, 4.7, 42.97], [3.8, 8.69, 42.97], [-0.19, 8.69, 42.98], [-0.19, 4.7, 42.98], [5.79, 8.69, 41.58], [-2.28, 4.82, 41.46], [1.91, 8.57, 41.46], [1.8, 4.7, 41.33], [1.8, 6.69, 39.94], [-2.18, 6.7, 39.94], [-2.18, 2.72, 39.94], [1.8, 10.67, 39.94], [-0.19, 6.69, 38.55], [3.69, 6.81, 38.42], [-0.09, 2.6, 38.42], [3.8, 10.68, 38.29], [-4.18, 4.7, 36.9], [3.8, 8.69, 36.9], [-0.19, 8.69, 36.91], [-0.19, 4.7, 36.91], [5.79, 8.69, 35.51], [-2.28, 4.82, 35.39], [1.91, 8.57, 35.39], [1.8, 4.7, 35.26], [1.81, 6.68, 33.9], [-2.25, 6.7, 33.91], [-2.27, 2.72, 33.84], [1.87, 10.68, 33.85], [-0.24, 6.72, 32.62], [3.73, 6.69, 32.44], [-0.17, 2.61, 32.36], [3.77, 10.71, 32.03], [-4.32, 4.86, 30.68], [3.8, 8.54, 30.91], [-0.2, 8.73, 31.0], [-0.14, 4.76, 30.93], [1.8, 7.77, 29.66], [1.88, 4.38, 29.29], [2.53, 12.4, 53.67], [-6.93, 8.5, 53.7], [-2.12, 11.54, 51.66], [1.65, 2.08, 51.96], [-6.22, 6.5, 52.08], [5.98, 6.25, 52.11], [-4.23, 10.7, 50.81], [-0.1, 10.83, 50.6], [-4.14, 6.65, 50.53], [-0.16, 14.62, 50.31], [-0.19, 0.73, 49.05], [-0.17, 12.65, 48.99], [3.76, 4.74, 49.09], [-4.17, 8.74, 49.05], [1.8, 12.67, 47.65], [-6.27, 8.8, 47.53], [-2.08, 12.56, 47.53], [-2.18, 8.69, 47.4], [-2.18, 10.68, 46.01], [1.81, 2.72, 46.01], [-6.16, 6.7, 46.01], [5.79, 6.69, 46.01], [-4.17, 10.68, 44.62], [-0.29, 10.79, 44.49], [-4.07, 6.58, 44.49], [-0.19, 14.67, 44.36], [-0.19, 0.71, 42.97], [-0.19, 12.68, 42.97], [3.8, 4.71, 42.98], [-4.18, 8.68, 42.98], [1.8, 12.67, 41.58], [-6.27, 8.8, 41.46], [-2.08, 12.56, 41.46], [-2.18, 8.69, 41.33], [-2.18, 10.68, 39.94], [1.81, 2.72, 39.94], [-6.16, 6.7, 39.94], [5.79, 6.69, 39.94], [-4.17, 10.68, 38.55], [-0.29, 10.79, 38.42], [-4.07, 6.58, 38.42], [-0.19, 14.67, 38.29], [-0.19, 0.71, 36.9], [-0.19, 12.68, 36.9], [3.8, 4.71, 36.91], [-4.18, 8.68, 36.91], [1.8, 12.67, 35.51], [-6.27, 8.8, 35.39], [-2.08, 12.56, 35.39], [-2.18, 8.69, 35.26], [-2.09, 10.68, 33.89], [1.73, 2.71, 33.9], [-6.2, 6.71, 33.85], [5.85, 6.68, 33.88], [-4.17, 10.67, 32.68], [-0.2, 10.91, 32.36], [-4.09, 6.61, 32.33], [-0.2, 14.67, 32.11], [-0.33, 0.79, 30.78], [-0.14, 12.68, 30.62], [3.97, 4.57, 30.94], [-4.04, 8.81, 30.94], [-2.05, 11.92, 29.24], [-2.1, 9.4, 29.24]], "relaxed_positions_A": [[1.58, 5.58, 6.78], [-1.6, 10.37, 6.78], [-0.01, 3.99, 8.43], [-0.0, 0.02, 8.87], [3.98, 4.0, 8.87], [-3.98, 7.98, 9.64], [-5.66, 9.65, 11.13], [5.65, 6.31, 11.13], [1.64, 5.63, 11.17], [-1.65, 10.32, 11.17], [0.0, 3.99, 12.8], [0.0, 0.0, 13.33], [3.99, 3.99, 13.33], [-3.99, 7.97, 13.87], [-5.59, 9.57, 15.53], [5.59, 6.37, 15.53], [1.6, 5.59, 15.56], [-1.6, 10.36, 15.56], [0.0, 3.99, 17.22], [0.0, 0.0, 17.76], [3.99, 3.99, 17.76], [-3.99, 7.97, 18.3], [-5.59, 9.57, 19.96], [5.59, 6.37, 19.96], [1.6, 5.59, 19.99], [-1.6, 10.36, 19.99], [0.0, 3.99, 21.65], [0.0, 0.0, 22.19], [3.99, 3.99, 22.19], [-3.99, 7.97, 22.72], [-5.51, 9.59, 24.45], [5.7, 6.28, 24.15], [1.64, 5.65, 24.48], [-1.6, 10.33, 24.69], [0.02, 3.94, 25.97], [-8.06, 7.89, 26.56], [4.12, 4.35, 26.58], [1.74, 13.79, 29.04], [-6.2, 9.58, 29.23], [5.75, 7.67, 29.52], [1.58, 13.55, 6.78], [-1.6, 2.4, 6.78], [-0.01, 11.96, 8.43], [-0.0, 7.99, 8.87], [-4.0, 4.0, 8.87], [3.99, 7.98, 9.64], [2.31, 9.65, 11.13], [-2.32, 6.31, 11.13], [1.64, 13.6, 11.17], [-1.65, 2.35, 11.17], [0.0, 11.96, 12.8], [0.0, 7.97, 13.33], [3.99, 11.96, 13.33], [3.99, 7.97, 13.87], [2.38, 9.57, 15.53], [-2.38, 6.37, 15.53], [1.6, 13.56, 15.56], [-1.6, 2.38, 15.56], [0.0, 11.96, 17.22], [0.0, 7.97, 17.76], [3.99, 11.96, 17.76], [3.99, 7.97, 18.3], [2.38, 9.57, 19.96], [-2.38, 6.37, 19.96], [1.6, 13.56, 19.99], [-1.6, 2.38, 19.99], [0.0, 11.96, 21.65], [0.0, 7.97, 22.19], [3.99, 11.96, 22.19], [3.99, 7.97, 22.72], [2.36, 9.46, 24.44], [-2.42, 6.34, 24.39], [1.65, 13.67, 24.37], [-1.61, 2.39, 24.34], [0.01, 12.17, 26.05], [-0.21, 7.68, 26.81], [-4.14, 3.82, 26.63], [4.47, 8.29, 27.12], [1.36, 10.23, 28.46], [-2.21, 5.23, 29.17], [6.47, 8.42, 53.73], [-2.99, 4.51, 53.76], [1.82, 7.56, 51.73], [-2.38, 6.07, 52.03], [-2.29, 2.51, 52.14], [1.95, 10.24, 52.17], [-0.29, 6.72, 50.87], [3.83, 6.85, 50.66], [-0.2, 2.66, 50.59], [3.78, 10.63, 50.38], [-4.22, 4.72, 49.11], [3.77, 8.67, 49.06], [-0.27, 8.73, 49.15], [-0.23, 4.76, 49.11], [5.74, 8.69, 47.72], [-2.33, 4.82, 47.59], [1.86, 8.57, 47.59], [1.76, 4.7, 47.46], [1.76, 6.69, 46.07], [-2.23, 6.7, 46.07], [-2.22, 2.72, 46.08], [1.75, 10.67, 46.08], [-0.23, 6.69, 44.68], [3.65, 6.81, 44.56], [-0.13, 2.6, 44.56], [3.75, 10.68, 44.43], [-4.22, 4.7, 43.04], [3.75, 8.69, 43.04], [-0.23, 8.69, 43.04], [-0.24, 4.7, 43.04], [5.74, 8.69, 41.65], [-2.33, 4.82, 41.52], [1.86, 8.57, 41.52], [1.76, 4.7, 41.39], [1.76, 6.69, 40.0], [-2.23, 6.7, 40.0], [-2.22, 2.72, 40.01], [1.75, 10.67, 40.01], [-0.23, 6.69, 38.61], [3.65, 6.81, 38.49], [-0.13, 2.6, 38.49], [3.75, 10.68, 38.36], [-4.22, 4.7, 36.97], [3.75, 8.69, 36.97], [-0.23, 8.69, 36.97], [-0.24, 4.7, 36.97], [5.74, 8.69, 35.58], [-2.33, 4.82, 35.45], [1.86, 8.57, 35.45], [1.76, 4.7, 35.32], [1.73, 6.67, 33.97], [-2.3, 6.69, 33.97], [-2.32, 2.73, 33.9], [1.82, 10.68, 33.92], [-0.29, 6.7, 32.67], [3.65, 6.69, 32.52], [-0.2, 2.62, 32.44], [3.73, 10.74, 32.11], [-4.36, 4.88, 30.7], [3.68, 8.56, 30.99], [-0.15, 8.69, 31.03], [-0.19, 4.76, 30.98], [1.82, 7.9, 29.54], [1.85, 4.36, 29.35], [2.48, 12.4, 53.73], [-6.97, 8.5, 53.76], [-2.16, 11.54, 51.73], [1.6, 2.08, 52.03], [-6.27, 6.5, 52.14], [5.94, 6.25, 52.17], [-4.27, 10.7, 50.87], [-0.15, 10.83, 50.66], [-4.18, 6.65, 50.59], [-0.21, 14.62, 50.38], [-0.24, 0.73, 49.11], [-0.21, 12.66, 49.06], [3.72, 4.74, 49.15], [-4.21, 8.74, 49.11], [1.76, 12.67, 47.72], [-6.32, 8.8, 47.59], [-2.13, 12.56, 47.59], [-2.23, 8.69, 47.46], [-2.23, 10.68, 46.07], [1.76, 2.72, 46.07], [-6.21, 6.7, 46.08], [5.74, 6.69, 46.08], [-4.22, 10.68, 44.68], [-0.34, 10.79, 44.56], [-4.12, 6.58, 44.56], [-0.24, 14.67, 44.43], [-0.24, 0.71, 43.04], [-0.23, 12.68, 43.04], [3.75, 4.71, 43.04], [-4.22, 8.68, 43.04], [1.76, 12.67, 41.65], [-6.32, 8.8, 41.52], [-2.13, 12.56, 41.52], [-2.23, 8.69, 41.39], [-2.23, 10.68, 40.0], [1.76, 2.72, 40.0], [-6.21, 6.7, 40.01], [5.74, 6.69, 40.01], [-4.22, 10.68, 38.61], [-0.34, 10.79, 38.49], [-4.12, 6.58, 38.49], [-0.24, 14.67, 38.36], [-0.24, 0.71, 36.97], [-0.23, 12.68, 36.97], [3.75, 4.71, 36.97], [-4.22, 8.68, 36.97], [1.76, 12.67, 35.58], [-6.32, 8.8, 35.45], [-2.13, 12.56, 35.45], [-2.23, 8.69, 35.32], [-2.11, 10.68, 33.93], [1.69, 2.72, 33.96], [-6.24, 6.71, 33.92], [5.79, 6.68, 33.94], [-4.21, 10.67, 32.74], [-0.22, 10.89, 32.4], [-4.14, 6.6, 32.4], [-0.23, 14.62, 32.2], [-0.22, 0.79, 30.89], [-0.07, 12.62, 30.62], [3.94, 4.57, 31.0], [-4.06, 8.81, 31.01], [-2.07, 11.86, 29.37], [-2.12, 9.36, 29.33]], "largest_force_eV_per_A": 0.023}, "notes_on_the_results": {"known_limit": "Our DFT code often warns that a k-mesh, which is shifted off Γ, lacks the crystal's symmetry. For 107 bulk crystals with that warning, the HSE06 gaps were within 0.1 eV of VASP's. Its effect on the slabs is untested. ", "warnings": ["BaTe₃'s bare levels, and so the dipole, are those of its partly filled plane, and may be far from a real surface's. So may the line-up, where the crystals hardly bond.", "ZnSnAs₂'s bare levels, and so the dipole, are those of its partly filled plane, and may be far from a real surface's. So may the line-up, where the crystals hardly bond.", "The joined cell has rearranged, moving an atom of Te in BaTe₃ by 3.6 Å, and another search could end elsewhere.", "The crystals have begun to react or mix, and the values include that. These atoms have lost at least half of their shortest bonds to their own crystal, and are bonded to the other: 3 Te of BaTe₃ (from Te to Zn)."]}, "run_times": ["structure search with the learned potential PET-MAD and D3 (208 atoms): 733 s on 16 vCPUs (AMD EPYC).", "r²SCAN+rVV10 potentials and edges of a bulk crystal in our DFT code, 2 runs (8 atoms): 6 s each on 16 vCPUs (AMD EPYC).", "HSE06 band edges of a bulk crystal in our DFT code, 2 runs (8 atoms): 9 to 32 s each on 16 vCPUs (AMD EPYC, Intel Xeon).", "r²SCAN+rVV10 relaxation of a slab in our DFT code, 5 runs (80 to 208 atoms): 210 to 2,218 s each on 16 vCPUs (Intel Xeon).", "r²SCAN+rVV10 single point of a slab in our DFT code, 5 runs (80 to 208 atoms): 64 to 620 s each on 16 vCPUs (Intel Xeon)."]}